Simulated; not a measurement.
{"property": "how strain changes a point defect's energies", "host": "polar Hf0.5Zr0.5O2 with its cations ordered", "formula": "HfZrO4", "defect": "W on a site of Hf paired with Y on a site of Hf", "symbol": "W_Hf–Y_Hf", "method": "Plane-wave PAW DFT, in a supercell of 144 sites with one k-point away from Γ, Gaussian smearing of 0.01 eV and no symmetry, at 0 K and without vibrations, dispersion or spin–orbit coupling. Each charge starts from its own lowest site, structure and spin, which a search of many sites, rebonded shapes and random moves had found in r²SCAN and HSE06, without strain and with an older build. HSE06 relaxed the atoms to 0.005 eV/Å without strain, and to 0.01 at each strain of the series. DD-r²SCAN and r²SCAN each moved the atoms again, without strain. Each method has its own lattice and elastic constants, and its cutoff's middle is 510 eV in HSE06, 570 eV in DD-r²SCAN and 570 eV in r²SCAN. DD-r²SCAN is a dielectric-dependent global hybrid on r²SCAN, whose 20.5% of exact exchange is the inverse of r²SCAN's optical permittivity. Each relaxed cell was searched for lower electronic states, with an open shell's net spin held. A strained one starts from the unstrained structure and magnetic order, so another form may come lower under strain. Dipoles come from the stress less the perfect supercell's, averaged over the defect's own symmetry. Charged formation energies have Kumagai and Oba's correction, with r²SCAN's static permittivity and its slope in the strain. Their dipoles take the band edge's own slope, in place of the program's estimated offset.", "known_error": "Against measurements, and as a share of their mean size, HSE06 missed the volumes of 12 dopants in Si, Ge, GaAs and diamond by 20% on average, the pressure shifts of 16 levels in Si, Ge, GaAs and InP by 19%, and the traceless dipoles of 6 defects in Si and diamond by 26%, with every clear sign right. Most of those levels' shifts are largely the band's own. No other host was checked, and so no oxide or nitride.", "definitions": "Strain and stress are positive in tension. The conventional cell's a lies along x and its b in the plane of x and y, and tensors are listed as xx, yy, zz, yz, xz and xy. The elastic dipole is minus the formation energy's slope in the strain, with the atoms' chemical potentials fixed. The relaxation volume is that energy's slope in the pressure, where 1 Å³ is 6.24 meV/GPa. It's the crystal's change of volume at a fixed number of sites. An atom's listed neighbours are only its nearest, and may leave out bonds that are over about a tenth longer. A charged defect's values depend on where its electrons go, and have the Fermi level tied to the valence band's top unless they name the conduction band. Where a strain splits either edge, dipoles and slopes take its mean, while the series takes the highest valence state and the lowest conduction one. Under biaxial strain the crystal is a film on the named plane with a free face, and under uniaxial stress a bar along the named direction with free sides, both by linear elasticity. The values hold only for the printed form and its copies under the host's symmetry. Any form on an unlike site or along an unlike bond wasn't strained, though it can lie close in energy and have slopes of the other sign.", "notes": ["By the search it can also take the charge -5, -4 and -2, at which it wasn't strained.", "All the methods share a supercell and k-point that needn't have the host's symmetry. Where an unpaired electron has nearly equal orbitals to choose from, that can pick one or turn the dipole.", "At a biaxial strain of +2% in HSE06, the charge +1 may have changed its form, as an atom moved 0.41 Å and its energy is 44 meV lower than the stresses account for.", "At a biaxial strain of +2% in HSE06, the charge 0 may have changed its form, as an atom moved 0.34 Å."], "host_crystal": {"space_group": "Pc", "a_b_c_Å": {"HSE06": [5.256, 5.046, 5.072], "DD-r²SCAN": [5.242, 5.034, 5.059], "r²SCAN": [5.265, 5.051, 5.078]}, "β_in_HSE06_degrees": 90.2, "volume_per_atom_Å3": {"HSE06": 11.21, "DD-r²SCAN": 11.13, "r²SCAN": 11.25}, "bulk_modulus_GPa": {"HSE06": 215, "DD-r²SCAN": 227, "r²SCAN": 214}, "elastic_constants_in_HSE06_GPa": {"C11": 370, "C12": 141, "C13": 105, "C22": 415, "C23": 132, "C25": 3, "C33": 406, "C35": 3, "C44": 95, "C46": -2, "C55": 88, "C66": 130}, "band_gap_eV": {"HSE06": 5.63, "DD-r²SCAN": 6.36, "r²SCAN": 4.47}, "gap_under_pressure_meV_per_GPa": {"HSE06": 10.9, "DD-r²SCAN": 13.5, "r²SCAN": 13.0}, "dipole_to_add_per_unit_charge_for_the_conduction_band_in_HSE06_eV": [-0.3, 3.6, 4.3, 0.0, 0.6, 0.0]}, "states": [{"charge": 1, "net_spin_μB": 0, "structure_in_HSE06": {"point_group_within_0.1_Å": "1", "in_words": "One Y has 7 O at 2.14 to 2.42 Å, and lies on a site of Hf, which in the perfect crystal has 7 neighbours at a mean 2.15 Å. One W has 5 O at 1.79 to 2.02 Å and 2 O at 2.18 to 2.20 Å, and lies on a site of Hf, which in the perfect crystal has 7 neighbours at a mean 2.15 Å.", "nearest_atoms_Å": ["W 1.37 -1.35 -0.03", "Y -1.37 1.34 0.03", "O 0.58 0.11 -0.70", "O 2.27 -2.58 -1.21", "O 0.10 -2.27 1.15", "O 1.81 -0.38 1.61", "O 3.06 -0.41 -0.63", "O -2.21 -0.42 -0.84", "O 2.60 -2.65 1.20", "O -2.75 2.44 1.32", "O -0.20 -2.28 -1.26", "O -0.72 0.35 1.95", "O -0.15 2.70 -1.33", "O -2.94 2.42 -1.32", "O -0.01 2.76 1.30"]}, "Bader_charges_and_volumes_in_HSE06": "Y +2.28 e and 11.5 Å³; W +3.23 e and 8.5 Å³; the perfect host's Hf +2.78 e and 9.7 Å³; the perfect host's O -1.38 e and 11.9 Å³; the perfect host's Zr +2.74 e and 9.8 Å³", "elastic_dipole_eV": {"HSE06": [5.6, 1.4, 2.4, 2.0, 0.7, -2.6], "DD-r²SCAN": [5.2, 1.4, 2.2, 2.1, 0.8, -2.4], "r²SCAN": [5.7, 2.2, 2.8, 2.0, 0.8, -2.3]}, "relaxation_volume_Å3": {"HSE06": 2.5, "DD-r²SCAN": 2.1, "r²SCAN": 2.7}, "relaxation_volume_with_the_Fermi_level_at_the_conduction_band_Å3": {"HSE06": 4.2, "DD-r²SCAN": 4.3, "r²SCAN": 4.8}, "slopes_of_the_formation_energy": {"meV_per_%_of_biaxial_strain": {"(0 0 1)": {"HSE06": -56, "DD-r²SCAN": -53, "r²SCAN": -62}}, "meV_per_%_of_strain_under_uniaxial_stress": {"[1 0 0]": {"HSE06": -48, "DD-r²SCAN": -45, "r²SCAN": -46}}}}, {"charge": 0, "net_spin_μB": 1, "structure_in_HSE06": {"point_group_within_0.04_Å": "1", "in_words": "One Y has 7 O at 2.15 to 2.35 Å, and lies on a site of Hf, which in the perfect crystal has 7 neighbours at a mean 2.15 Å. One W has 7 O at 1.89 to 2.23 Å, and lies on a site of Hf, which in the perfect crystal has 7 neighbours at a mean 2.15 Å. The largest moments, in μB, are 0.75 on W.", "nearest_atoms_Å": ["Y -1.36 -1.33 0.01", "W 1.36 1.32 -0.01", "O 0.50 -0.16 -0.81", "O 1.79 0.39 1.66", "O 2.30 2.60 -1.24", "O 3.03 0.38 -0.67", "O -0.01 2.26 1.22", "O -2.26 0.42 -0.83", "O 2.55 2.69 1.23", "O -2.77 -2.43 1.30", "O -0.23 2.30 -1.25", "O -0.18 -2.74 -1.32", "O -0.75 -0.36 1.96", "O -0.03 -2.76 1.30", "O -2.96 -2.43 -1.31"]}, "Bader_charges_and_volumes_in_HSE06": "Y +2.27 e and 11.5 Å³; W +2.88 e and 9.7 Å³", "elastic_dipole_eV": {"HSE06": [2.2, 3.4, 4.2, -1.3, 0.4, 1.5], "DD-r²SCAN": [2.8, 3.9, 4.7, -1.4, 0.4, 1.5], "r²SCAN": [3.1, 4.3, 4.9, -1.2, 0.4, 1.3]}, "relaxation_volume_Å3": {"HSE06": 2.4, "DD-r²SCAN": 2.7, "r²SCAN": 3.1}, "slopes_of_the_formation_energy": {"meV_per_%_of_biaxial_strain": {"(0 0 1)": {"HSE06": -31, "DD-r²SCAN": -39, "r²SCAN": -45}}, "meV_per_%_of_strain_under_uniaxial_stress": {"[1 0 0]": {"HSE06": -5, "DD-r²SCAN": -8, "r²SCAN": -10}}}}, {"charge": -1, "net_spin_μB": 2, "structure_in_HSE06": {"point_group_within_0.04_Å": "1", "in_words": "One Y has 7 O at 2.16 to 2.35 Å, and lies on a site of Hf, which in the perfect crystal has 7 neighbours at a mean 2.15 Å. One W has 7 O at 2.03 to 2.27 Å, and lies on a site of Hf, which in the perfect crystal has 7 neighbours at a mean 2.15 Å. The largest moments, in μB, are 1.52 on W.", "nearest_atoms_Å": ["W -1.28 -1.19 0.01", "Y 1.28 1.19 -0.01", "O -2.21 -2.84 -0.74", "O -0.79 -2.23 1.68", "O -0.33 0.08 -1.30", "O -2.71 -0.24 1.22", "O 0.40 -2.22 -0.77", "O -0.16 0.10 1.29", "O 0.38 2.96 -0.83", "O 3.12 2.23 -0.82", "O -2.88 -0.21 -1.28", "O 1.88 2.19 1.94", "O 2.44 -0.27 -1.34", "O 2.59 -0.23 1.29"]}, "Bader_charges_and_volumes_in_HSE06": "Y +2.27 e and 11.4 Å³; W +2.51 e and 11.0 Å³", "elastic_dipole_eV": {"HSE06": [2.9, 8.8, 7.4, -1.6, -0.3, 0.2], "DD-r²SCAN": [3.9, 9.9, 8.3, -1.6, -0.3, 0.1], "r²SCAN": [3.7, 9.4, 8.1, -1.6, -0.4, 0.1]}, "relaxation_volume_Å3": {"HSE06": 4.5, "DD-r²SCAN": 5.1, "r²SCAN": 5.2}, "relaxation_volume_with_the_Fermi_level_at_the_conduction_band_Å3": {"HSE06": 2.8, "DD-r²SCAN": 2.9, "r²SCAN": 3.1}, "slopes_of_the_formation_energy": {"meV_per_%_of_biaxial_strain": {"(0 0 1)": {"HSE06": -74, "DD-r²SCAN": -88, "r²SCAN": -82}}, "meV_per_%_of_strain_under_uniaxial_stress": {"[1 0 0]": {"HSE06": 9, "DD-r²SCAN": 6, "r²SCAN": 5}}}}], "levels": [{"transition": "(+1/0)", "above_the_valence_band_eV": {"HSE06": 3.27, "DD-r²SCAN": 3.55, "r²SCAN": 2.65}, "growth_of_its_distance_from_the_valence_band_meV_per_GPa": {"HSE06": -1, "DD-r²SCAN": 3, "r²SCAN": 2}, "growth_of_its_distance_from_the_conduction_band_meV_per_GPa": {"HSE06": 12, "DD-r²SCAN": 10, "r²SCAN": 11}}, {"transition": "(0/-1)", "notes": ["These charges' lowest forms are different centres, on unlike sites, along unlike axes or with their parts exchanged. So this level and its shifts hold only if the defect can move from one to the other."], "above_the_valence_band_eV": {"HSE06": 3.69, "DD-r²SCAN": 3.95, "r²SCAN": 2.99}, "growth_of_its_distance_from_the_valence_band_meV_per_GPa": {"HSE06": 13, "DD-r²SCAN": 15, "r²SCAN": 13}, "growth_of_its_distance_from_the_conduction_band_meV_per_GPa": {"HSE06": -3, "DD-r²SCAN": -2, "r²SCAN": 0}}], "agreement_of_the_methods": "Each of the defect's volumes and slopes has 3 methods. Of the 13 that aren't close to zero, they agree on every sign, and their range is a median 15% of the largest size. They agree on the order of the charges' volumes.", "series_in_HSE06": {"hydrostatic_pressure": {"volume_change_%": [-1.5, 0.0, 1.5], "pressure_GPa": [3.38, 0.0, -3.06], "band_gap_eV": [5.668, 5.627, 5.598], "charge_+1": {"change_in_formation_energy_meV": [41, 0, -64], "the_same_at_the_conduction_band_meV": [82, 0, -93], "mean_distance_from_Y_to_its_6_nearest_O_Å": [2.243, 2.254, 2.266], "mean_distance_from_W_to_its_4_nearest_O_Å": [1.917, 1.909, 1.895]}, "charge_0": {"change_in_formation_energy_meV": [47, 0, -49], "mean_distance_from_Y_to_its_7_nearest_O_Å": [2.26, 2.274, 2.288], "mean_distance_from_W_to_its_5_nearest_O_Å": [1.989, 1.991, 1.991]}, "charge_-1": {"change_in_formation_energy_meV": [96, 0, -85], "mean_distance_from_Y_to_its_7_nearest_O_Å": [2.255, 2.267, 2.28], "mean_distance_from_W_to_its_6_nearest_O_Å": [2.073, 2.079, 2.086]}, "(+1/0)_above_the_valence_band_eV": [3.272, 3.266, 3.281], "(0/-1)_between_different_centres_above_the_valence_band_eV": [3.739, 3.69, 3.654]}, "biaxial_strain_on_(0 0 1)": {"strain_%": [-2.0, -1.0, 0.0, 1.0, 2.0], "stress_GPa": [-10.21, -4.89, 0.0, 4.36, 8.01], "volume_change_per_unit_strain": 1.42, "band_gap_eV": [5.648, 5.638, 5.627, 5.625, 5.643], "rise_of_the_valence_top_beyond_its_mean_slope_meV": [0, -1, 0, -4, -19], "charge_+1": {"change_in_formation_energy_meV": [74, 45, 0, -78, -309], "the_same_at_the_conduction_band_meV": [95, 56, 0, -80, -293], "mean_distance_from_Y_to_its_6_nearest_O_Å": [2.236, 2.245, 2.254, 2.264, 2.277], "mean_distance_from_W_to_its_4_nearest_O_Å": [1.928, 1.92, 1.909, 1.889, 1.862]}, "charge_0": {"change_in_formation_energy_meV": [50, 28, 0, -36, -145], "mean_distance_from_Y_to_its_7_nearest_O_Å": [2.249, 2.261, 2.274, 2.287, 2.302], "mean_distance_from_W_to_its_5_nearest_O_Å": [1.988, 1.99, 1.991, 1.989, 1.963]}, "charge_-1": {"change_in_formation_energy_meV": [140, 74, 0, -71, -130], "mean_distance_from_Y_to_its_7_nearest_O_Å": [2.245, 2.256, 2.267, 2.279, 2.292], "mean_distance_from_W_to_its_6_nearest_O_Å": [2.068, 2.074, 2.079, 2.084, 2.086]}, "(+1/0)_above_the_valence_band_eV": [3.242, 3.249, 3.266, 3.308, 3.43], "(0/-1)_between_different_centres_above_the_valence_band_eV": [3.78, 3.735, 3.69, 3.654, 3.704]}, "uniaxial_stress_along_[1 0 0]": {"strain_%": [-1.0, 0.0, 1.0], "stress_GPa": [-3.24, 0.0, 2.98], "volume_change_per_unit_strain": 0.55, "band_gap_eV": [5.607, 5.627, 5.648], "charge_+1": {"change_in_formation_energy_meV": [43, 0, -55], "the_same_at_the_conduction_band_meV": [24, 0, -34], "mean_distance_from_Y_to_its_6_nearest_O_Å": [2.251, 2.254, 2.257], "mean_distance_from_W_to_its_4_nearest_O_Å": [1.917, 1.909, 1.898]}, "charge_0": {"change_in_formation_energy_meV": [4, 0, -7], "mean_distance_from_Y_to_its_7_nearest_O_Å": [2.269, 2.274, 2.279], "mean_distance_from_W_to_its_5_nearest_O_Å": [1.992, 1.991, 1.989]}, "charge_-1": {"change_in_formation_energy_meV": [-10, 0, 8], "mean_distance_from_Y_to_its_7_nearest_O_Å": [2.263, 2.267, 2.272], "mean_distance_from_W_to_its_6_nearest_O_Å": [2.079, 2.079, 2.08]}, "(+1/0)_above_the_valence_band_eV": [3.226, 3.266, 3.314], "(0/-1)_between_different_centres_above_the_valence_band_eV": [3.676, 3.69, 3.705]}}, "run_times": ["HSE06 relaxation and search for lower states of the perfect supercell, in the DFT code (144 atoms): 38 s on one H100.", "HSE06 relaxation and search for lower states, in the DFT code, 4 runs (144 atoms): 38 to 54 s each on one H100.", "HSE06 relaxations and searches for lower states under strain of the perfect supercell, in the DFT code, 2 runs (144 atoms): 71 to 140 s each on one H200.", "HSE06 relaxations and searches for lower states under strain of the perfect supercell, in the DFT code (144 atoms): 72 s on one H100.", "HSE06 relaxations and searches for lower states under strain, in the DFT code, 3 runs (144 atoms): 260 to 387 s each on one H100.", "DD-r²SCAN relaxation and search for lower states of the perfect supercell, in the DFT code (144 atoms): 51 s on one H100.", "DD-r²SCAN relaxation and search for lower states, in the DFT code, 3 runs (144 atoms): 44 to 66 s each on one H100.", "r²SCAN relaxation and search for lower states of the perfect supercell, in the DFT code (144 atoms): 185 s on 8 vCPUs (AMD EPYC).", "r²SCAN relaxation and search for lower states, in the DFT code, 3 runs (144 atoms): 307 to 428 s each on 8 vCPUs (AMD EPYC 9755)."]}